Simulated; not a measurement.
{"formula": "La4C5", "space_group": "Pbam", "property": "a calculation that gave no result", "of": {"calculation": "a search for hops corrected by DFT", "settings": {"ion": "La", "by": "interstitial", "directions": 3}}, "method": {"name": "a search for hops corrected by DFT, for the crystal as relaxed in r²SCAN", "program": "UPET 0.3.1, and the DFT code"}, "structure": {"cell": {"a": 7.048, "b": 12.71, "c": 3.987}, "sites": [["La", "4g", 0.1119, 0.1979, 0], ["La", "4h", 0.2495, 0.9598, 0.5], ["C", "2a", 0, 0, 0], ["C", "4h", 0.0954, 0.6653, 0.5], ["C", "4h", 0.1371, 0.7656, 0.5]], "relaxed_in": "r²SCAN", "starting_structure": "a guess, made by putting other elements into another crystal's structure, and relaxing or resizing it with learned potentials"}, "ground_state": {"method": "r²SCAN", "program": "dft", "energy_above_hull_meV_per_atom": 4, "magnetic_order": "none"}, "notes_on_the_results": {"notes": ["No barrier is given for interstitial La in all three directions, since DFT didn't settle the saddle in 10 steps from the learned potential's structure. The search ran in the learned potential PET-MAD, in a supercell of 72 atoms that repeats every 10.6 Å, with the crystal's lattice held. The interstitial is neutral, since the crystal is a metal. As the potential relaxes it, without DFT, the interstitial can rest in several forms. Form A is at (0.00, 0.50, 0.00), with 4 C at 2.72 to 2.78 Å and 4 La at 2.98 Å. Form B, which is 0.84 eV higher, is a pair of La atoms 2.95 Å apart that share one La1 site. Energies are counted from the interstitial's lowest form, and the potential's values, with the same correction for the cell's size, are in brackets. Those values, all of the potential's other figures below and the lengths of the hops come from structures that the potential relaxed and DFT didn't. The interstitial's hops calculated in r²SCAN are one from form A to form A, in which 2 atoms move together, by 2.70 and 2.69 Å, with its saddle at 1.06 eV (1.03); one from form A to form B, in which 2 atoms move together, by 2.14 and 1.52 Å, at 1.28 eV (1.24). DFT's steps broke off before they had settled the saddle at 1.28 eV, so that energy is only the last step's, and is no result. The potential's own energies, on structures that it relaxed and DFT didn't, give 1.24 eV. Taken as they stand, DFT's give a path in all three directions at 1.28 eV, which includes +0.05 eV for the cell's size, from structures that the potential relaxed and DFT didn't. That figure comes from a run that broke down, so it is no result. The path also needs 1 other kind of hop, with a lower saddle, which only the potential calculated. In the supercell the potential has 1.14 eV for the saddle that limits its own easiest path, and on the same structures, with no atom moved, a second potential, PET-OMat, has 1.00 eV."]}, "run_times": {"this_calculation": ["The learned potential PET-MAD, relaxations and nudged elastic bands for an interstitial's hops, then single points of the smaller cell in PET-OMat (73 atoms, at least 12 paths, minima and saddles relaxed again with 289 atoms): 3.1 h on 16 vCPUs (AMD EPYC).", "The learned potential PET-MAD, finite-difference Hessian to precondition DFT's steps, 3 runs (73 atoms): 64 to 96 s each on 4 vCPUs (AMD EPYC), summing to 3.8 min.", "r²SCAN single point, 21 runs (73 atoms, 36 k-points): 72 s to 3.4 min each on 16 vCPUs, summing to 41 min.", "Together these used 61 vCPU-hours."]}}